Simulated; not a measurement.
{"material": "Pm-3m NbIr₃(100) on I-4 Cu₂ZnGeTe₄(001)", "family": "metals on semiconductors and insulators", "design": {"substrate": "Cu2ZnGeTe4", "film": "NbIr3", "fit": 1}, "method": "One abrupt interface between two stoichiometric slabs in vacuum, at 0 K, with the film strained to the substrate. Indices are on the axes of each space group's standard setting. Each crystal was relaxed beforehand in r²SCAN+rVV10 in VASP. The learned potential PET-MAD ranked its faces and endings, and with D3 chose the arrangement, and but for magnetic metals and some other magnets set the film's thinning and inner displacements and each slab's far face, which DFT holds as they are. r²SCAN+rVV10 in our DFT code (PAW, 480 eV, dipole correction) relaxed up to 6 Å on each side of the interface, and the same atoms of each slab alone, for up to three pairs of endings. The values are those of the pair with the highest work of separation less the cost of its two cuts, which is the potential's less what the bare slabs gain in DFT. Band edges are those of the unstrained bulk crystals in HSE06, plus any spin–orbit shift from r²SCAN in VASP, lined up by the atoms' potentials in each slab's middle, and followed to the interface along any field there.", "check_against_measurements": {"summary": "The barriers were compared with published measurements on 249 pairs, whatever face was measured and with a pair's two barriers related by its measured gap, and were 0.45 eV off for electrons and 0.53 for holes (root mean square), with the largest misses on wide gaps. Their differences between two substrates under one metal beat predicting none, though for electrons only narrowly without the gaps of over 5 eV, but those between two metals on one substrate didn't: they were 0.44 eV off against 0.38, though 70% of those measured at 0.2 eV or more had the right sign. The works were compared with those of 62 pairs, mostly from liquid drops on ceramics or glass and then raised by 28% (the median by which the solid metals' calculated surface energies exceed their liquids' measured surface tensions), and were 0.76 J/m² too high on average, most of all on nitrides, SiC and diamond, and their differences were worse than predicting none (1.04 against 0.54 J/m²). The dipole is unchecked. Where two metals' barriers were calculated to differ by 0.65 eV or more, the measured difference was typically a third of that, so a ranking of metals is the calculation's, and may not hold in real contacts. The 25 electron barriers that were calculated at 0.6 eV or less, with 1.5 eV or more for holes, were 0.5 eV too low on average. About a fifth of the library was added after this comparison: most of its magnets, ordered alloys and semimetals, every crystal of over 24 atoms, and those with Pr, Nd or a noble gas. Eleven electron barriers with those metals, seven of them Cr's, were then 0.77 eV off, or 0.43 without Cr on BN, which was 2.2 eV too low. Three more were stopped unfinished.", "properties": {"electron barrier": {"bar": "missed, with an error in a change of substrate of 0.63 eV, against a bar of 0.40 and 1.31 for predicting no change", "least_change_taken_as_resolved": "0.65 eV"}, "hole barrier": {"bar": "missed, with an error in a change of substrate of 0.80 eV, against a bar of 0.40 and 1.71 for predicting no change", "least_change_taken_as_resolved": "0.8 eV"}}, "failed": {"a barrier's change between two metals on one substrate": "an error of 0.44 eV, against a bar of 0.40 and 0.38 for predicting no change", "work of separation": "an error in a change of 1.04 J/m², against a bar of 0.45 and 0.54 for predicting no change"}}, "warnings": ["Spin–orbit coupling may close or invert Cu₂ZnGeTe₄'s gap, which these edges don't allow for, so they may be out by a few tenths of an eV.", "Nothing tests how far the two crystals would react in time, or whether this interface could be grown. Other faces, endings or oxygen contents can give very different values."], "caution": "Some of these results are doubtful; see the notes after them.", "substrate": {"formula": "Cu2ZnGeTe4", "space_group": "I-4", "lattice_lengths_A": [5.994, 5.994, 11.93], "face": "(001)", "cells_in_the_ending": 2, "outer_planes_before_relaxing": "CuGe, Te₄ at 1.5 Å, Cu₂Zn₂ at 3.0 Å", "on_the_relaxed_bare_face": "each element's outermost atom lies at a depth of 0.0 Å for Ge, 0.8 Å for Te, 1.9 Å for Cu and 2.4 Å for Zn", "hse06_gap_eV": 0.39, "r2scan_rvv10_gap_without_spin_orbit_coupling_eV": 0.04, "spin_orbit_coupling_included": true, "bare_ionisation_energy_eV": 4.92, "bare_electron_affinity_eV": 4.53}, "film": {"formula": "NbIr3", "space_group": "Pm-3m", "lattice_lengths_A": [3.888, 3.888, 3.888], "face": "(100)", "cells_in_the_ending": 1, "outer_planes_before_relaxing": "Ir₂, NbIr at 1.9 Å", "on_the_relaxed_bare_face": "each element's outermost atom lies at a depth of 0.0 Å for Ir and 1.8 Å for Nb", "note": "The lattice lengths are the unstrained crystal's, and the bare levels the strained film's.", "bare_work_function_eV": 5.01}, "fit": "5 cells of NbIr₃(100) on 2 of Cu₂ZnGeTe₄(001), with [02-1] along [110], in 71.9 Å² and 124 atoms; the film is strained by −2.5% and −2.5% in the plane and +1.9% along its normal", "values": {"electron_barrier_eV": 0.06, "hole_barrier_eV": 0.33, "work_of_separation_J_per_m2": 2.99, "shortest_distance_across_A": 2.49, "interface_dipole_eV": 0.43}, "standard_errors": {"electron_barrier_eV": 0.2, "hole_barrier_eV": 0.2, "interface_dipole_eV": 0.2}, "definitions": {"electron_barrier_eV": "The substrate's conduction edge less the Fermi level.", "hole_barrier_eV": "The Fermi level less the substrate's valence edge.", "work_of_separation_J_per_m2": "The energy to part the interface into two relaxed slabs, with the film still strained.", "shortest_distance_across_A": "The shortest distance between an atom of the substrate and one of the film.", "interface_dipole_eV": "How far joining raises the film's levels against the substrate's, from where a common vacuum level puts them.", "standard_errors": "Rough allowances for tied endings, a field in a slab, charge in r²SCAN's bands or a semimetal's gap on the k-mesh. They aren't statistical, and leave out the method's own error."}, "search": ["the learned potential PET-MAD, with D3's dispersion, relaxed 32 placings of 2 pairs of endings, and has a work of separation of 2.99 J/m² for this one", "Cu₂ZnGeTe₄(001) is made neutral by a partly filled outer plane, and ends, before relaxing and in 2 cells of its face, in CuGe, Te₄ at 1.5 Å, Cu₂Zn₂ at 3.0 Å", "NbIr₃ ends, before relaxing and in one cell of its face, in Ir₂, NbIr at 1.9 Å"], "other_endings": ["in the same DFT with NbIr₃ ending in NbIr, Ir₂ at 1.9 Å, which ranks 0.55 J/m² behind: electron barrier 0.03 eV, hole barrier 0.36 eV, dipole +0.52 eV and work of separation 2.41 J/m², with a bare work function of 5.08 eV for NbIr₃ and Ir–Ge nearest across (its joined cell's furthest atom, of Cu, moved 1.23 Å; less sure, for charge in r²SCAN's own bands, a rearranged joined cell and a rearranged bare slab)"], "bonding": "shortest distance across 2.49 Å (Ir–Ge, the film's atom first); contacts within 1.17 times their covalent radii and 0.7 Å of both atoms' shortest: Ir–Ge 5.6 per nm² at 2.49–2.61 Å, Ir–Te 22.3 per nm² at 2.61–2.80 Å, Ir–Cu 5.6 per nm² at 2.66–2.79 Å", "structure": {"cell_A": [[5.994, 5.994, 0.0], [-5.994, 5.994, 0.0], [0.0, 0.0, 48.0]], "symbols": "Cu Ge Te Te Te Te Cu Zn Cu Zn Te Te Te Te Cu Ge Cu Ge Te Te Te Te Cu Zn Cu Zn Te Te Te Te Cu Ge Cu Ge Te Te Te Te Cu Zn Cu Zn Te Te Te Te Cu Ge Cu Ge Te Te Te Te Cu Zn Cu Zn Te Te Te Te Cu Ge Nb Ir Ir Ir Nb Ir Ir Ir Nb Ir Ir Ir Nb Ir Ir Ir Nb Ir Ir Ir Nb Ir Ir Ir Nb Ir Ir Ir Nb Ir Ir Ir Nb Ir Ir Ir Nb Ir Ir Ir Nb Ir Ir Ir Nb Ir Ir Ir Nb Ir Ir Ir Nb Ir Ir Ir Nb Ir Ir Ir", "substrate_atoms": 64, "positions_from_the_learned_potential_A": [[3.64, 6.53, 8.46], [1.37, 9.97, 7.34], [1.09, 2.09, 7.66], [-1.35, 10.32, 7.65], [1.43, 7.29, 7.45], [-1.07, 3.93, 7.67], [2.97, 3.02, 9.16], [0.06, 0.18, 9.15], [2.91, 8.94, 9.08], [-0.08, 5.89, 9.17], [-1.58, 1.62, 10.74], [1.46, 10.46, 10.62], [-1.52, 7.54, 10.62], [1.53, 4.44, 10.71], [0.0, 3.0, 12.19], [-3.0, 5.99, 12.19], [0.0, 8.99, 12.19], [3.0, 5.99, 12.19], [-1.43, 10.49, 13.69], [1.43, 1.49, 13.69], [-1.43, 4.5, 13.69], [1.43, 7.49, 13.69], [-0.0, 0.0, 15.17], [-3.0, 8.99, 15.17], [0.0, 5.99, 15.17], [-3.0, 3.0, 15.17], [1.49, 4.56, 16.64], [-1.49, 7.43, 16.64], [-4.5, 4.56, 16.64], [4.5, 7.43, 16.64], [3.0, 5.99, 18.15], [-0.0, 8.99, 18.15], [-3.0, 5.99, 18.15], [-0.0, 3.0, 18.15], [-4.43, 7.5, 19.66], [4.43, 4.49, 19.66], [1.56, 7.5, 19.66], [-1.56, 4.49, 19.66], [-3.0, 8.99, 21.13], [-0.0, 0.0, 21.13], [3.0, 8.99, 21.13], [0.0, 5.99, 21.13], [-1.5, 1.56, 22.61], [1.5, 10.42, 22.61], [-1.5, 7.56, 22.61], [1.5, 4.43, 22.61], [0.0, 3.0, 24.12], [-3.0, 5.99, 24.12], [0.0, 8.99, 24.12], [3.0, 5.99, 24.12], [-1.38, 10.6, 25.71], [-4.36, 7.61, 25.67], [-1.54, 4.32, 25.65], [1.19, 7.32, 25.59], [-5.61, 5.95, 27.08], [2.12, 4.13, 26.8], [0.17, 5.51, 27.13], [2.73, 8.88, 26.95], [2.41, 6.63, 28.97], [-2.36, 9.08, 28.98], [1.22, 10.18, 28.86], [-0.12, 1.94, 28.94], [-3.56, 6.6, 28.88], [-1.13, 5.48, 29.13], [4.8, 5.47, 40.66], [2.4, 6.66, 40.6], [4.2, 7.26, 38.69], [3.0, 4.86, 38.69], [4.8, 5.46, 36.67], [2.4, 6.66, 36.71], [4.2, 7.26, 34.74], [3.0, 4.86, 34.73], [4.8, 5.46, 32.7], [2.41, 6.66, 32.77], [4.2, 7.26, 30.85], [3.0, 4.87, 30.83], [-2.39, 3.07, 40.66], [1.2, 10.26, 40.6], [-2.99, 4.86, 38.69], [1.8, 8.46, 38.69], [-2.39, 3.07, 36.67], [1.2, 10.26, 36.71], [-2.99, 4.87, 34.74], [1.8, 8.46, 34.74], [-2.39, 3.07, 32.7], [1.21, 10.26, 32.74], [-2.99, 4.85, 30.77], [1.81, 8.44, 30.86], [1.2, 4.27, 40.66], [-1.2, 5.46, 40.6], [0.6, 6.06, 38.69], [-0.6, 3.66, 38.69], [1.2, 4.26, 36.67], [-1.19, 5.46, 36.71], [0.6, 6.06, 34.73], [-0.59, 3.66, 34.73], [1.2, 4.26, 32.7], [-1.21, 5.46, 32.74], [0.6, 6.06, 30.84], [-0.6, 3.69, 30.83], [0.01, 7.86, 40.66], [-2.4, 9.06, 40.6], [-0.59, 9.66, 38.69], [-1.8, 7.26, 38.69], [0.01, 7.86, 36.67], [-2.39, 9.06, 36.71], [-0.59, 9.66, 34.73], [-1.8, 7.26, 34.73], [0.0, 7.86, 32.7], [-2.39, 9.06, 32.73], [-0.57, 9.66, 30.81], [-1.79, 7.25, 30.8], [-3.59, 6.66, 40.66], [0.0, 1.87, 40.6], [1.8, 2.47, 38.69], [-5.39, 6.06, 38.69], [-3.59, 6.66, 36.67], [0.01, 1.87, 36.71], [1.81, 2.46, 34.73], [-5.39, 6.06, 34.73], [-3.59, 6.66, 32.68], [0.02, 1.86, 32.75], [1.79, 2.47, 30.78], [-5.4, 6.07, 30.83]], "relaxed_positions_A": [[3.64, 6.53, 8.46], [1.37, 9.97, 7.34], [1.09, 2.09, 7.66], [-1.35, 10.32, 7.65], [1.43, 7.29, 7.45], [-1.07, 3.93, 7.67], [2.97, 3.02, 9.16], [0.06, 0.18, 9.15], [2.91, 8.94, 9.08], [-0.08, 5.89, 9.17], [-1.58, 1.62, 10.74], [1.46, 10.46, 10.62], [-1.52, 7.54, 10.62], [1.53, 4.44, 10.71], [0.0, 3.0, 12.19], [-3.0, 5.99, 12.19], [0.0, 8.99, 12.19], [3.0, 5.99, 12.19], [-1.43, 10.49, 13.69], [1.43, 1.49, 13.69], [-1.43, 4.5, 13.69], [1.43, 7.49, 13.69], [0.0, 0.0, 15.17], [-3.0, 8.99, 15.17], [0.0, 5.99, 15.17], [-3.0, 3.0, 15.17], [1.49, 4.56, 16.64], [-1.49, 7.43, 16.64], [-4.5, 4.56, 16.64], [4.5, 7.43, 16.64], [3.0, 5.99, 18.15], [0.0, 8.99, 18.15], [-3.0, 5.99, 18.15], [0.0, 3.0, 18.15], [-4.43, 7.5, 19.66], [4.43, 4.49, 19.66], [1.56, 7.5, 19.66], [-1.56, 4.49, 19.66], [-3.0, 8.99, 21.13], [0.0, 0.0, 21.13], [3.0, 8.99, 21.13], [0.0, 5.99, 21.13], [-1.5, 1.56, 22.61], [1.5, 10.42, 22.61], [-1.5, 7.56, 22.61], [1.5, 4.43, 22.61], [0.0, 3.0, 24.12], [-3.0, 5.99, 24.12], [0.0, 8.99, 24.12], [3.0, 5.99, 24.12], [-1.4, 10.59, 25.71], [-4.33, 7.62, 25.69], [-1.52, 4.36, 25.6], [1.15, 7.33, 25.6], [-5.65, 5.98, 27.07], [2.06, 4.11, 26.86], [0.14, 5.54, 27.11], [2.62, 9.04, 26.82], [2.42, 6.62, 29.05], [-2.34, 9.07, 29.02], [1.27, 10.21, 28.91], [-0.1, 1.96, 29.0], [-3.51, 6.6, 28.9], [-1.05, 5.5, 29.16], [4.83, 5.47, 40.74], [2.43, 6.67, 40.68], [4.23, 7.27, 38.77], [3.03, 4.87, 38.77], [4.83, 5.47, 36.75], [2.43, 6.67, 36.79], [4.23, 7.27, 34.81], [3.03, 4.87, 34.81], [4.83, 5.46, 32.75], [2.45, 6.68, 32.85], [4.23, 7.27, 30.91], [3.03, 4.86, 30.9], [-2.36, 3.08, 40.74], [1.23, 10.27, 40.68], [-2.96, 4.87, 38.77], [1.83, 8.47, 38.77], [-2.36, 3.07, 36.75], [1.23, 10.26, 36.79], [-2.96, 4.87, 34.81], [1.83, 8.47, 34.81], [-2.36, 3.08, 32.75], [1.23, 10.27, 32.82], [-2.95, 4.88, 30.84], [1.84, 8.46, 30.9], [1.23, 4.27, 40.74], [-1.17, 5.47, 40.68], [0.63, 6.07, 38.77], [-0.57, 3.67, 38.77], [1.23, 4.27, 36.75], [-1.16, 5.47, 36.79], [0.63, 6.07, 34.81], [-0.56, 3.67, 34.81], [1.23, 4.27, 32.74], [-1.18, 5.47, 32.83], [0.63, 6.07, 30.91], [-0.58, 3.7, 30.89], [0.04, 7.87, 40.74], [-2.37, 9.07, 40.68], [-0.57, 9.67, 38.77], [-1.77, 7.27, 38.77], [0.04, 7.87, 36.75], [-2.36, 9.07, 36.79], [-0.56, 9.67, 34.81], [-1.76, 7.27, 34.81], [0.04, 7.87, 32.75], [-2.36, 9.07, 32.82], [-0.55, 9.66, 30.87], [-1.74, 7.26, 30.88], [-3.56, 6.67, 40.74], [0.03, 1.88, 40.68], [1.83, 2.47, 38.77], [-5.36, 6.07, 38.77], [-3.56, 6.67, 36.75], [0.04, 1.87, 36.79], [1.84, 2.47, 34.81], [-5.36, 6.07, 34.81], [-3.56, 6.67, 32.74], [0.04, 1.86, 32.83], [1.82, 2.47, 30.85], [-5.37, 6.08, 30.89]], "largest_force_eV_per_A": 0.033}, "notes_on_the_results": {"known_limit": "Against measurements of liquid metals on crystals with a gap, this method's works of separation did worse than predicting no change. They are those of ideal, clean faces, and can be many times the measured ones, above all on diamond, SiC and nitrides. Our DFT code often warns that a k-mesh, which is shifted off Γ, lacks the crystal's symmetry. For 107 bulk crystals with that warning, the HSE06 gaps were within 0.1 eV of VASP's. Its effect on the slabs is untested. ", "warnings": ["Cu₂ZnGeTe₄'s bare levels, and so the dipole, are those of its partly filled plane, and may be far from a real surface's. So may the line-up, where the crystals hardly bond.", "The Fermi level has reached r²SCAN's own conduction band, whose carriers hold it back, so the barriers are less sure. The edges are read just behind the relaxed atoms.", "The joined cell has rearranged, moving an atom of Ge in Cu₂ZnGeTe₄ by 2.9 Å, and another search could end elsewhere.", "The crystals have begun to react or mix, and the values include that. These atoms have lost at least half of their shortest bonds to their own crystal, and are bonded to the other: 1 Ge of Cu₂ZnGeTe₄ (from Te to Ir).", "Alone, the slab of Cu₂ZnGeTe₄ has rearranged, moving an atom of Ge by 3.1 Å. Its bare levels are that slab's, and the work is measured against it."]}, "run_times": ["structure search with the learned potential PET-MAD and D3 (124 atoms): 247 s on 16 vCPUs (AMD EPYC).", "r²SCAN+rVV10 potentials and edges of a bulk crystal in our DFT code (8 atoms): 10 s on 16 vCPUs (AMD EPYC).", "HSE06 band edges of a bulk crystal in our DFT code (8 atoms): 16 s on 16 vCPUs (AMD EPYC).", "r²SCAN+rVV10 relaxation of a slab in our DFT code, 5 runs (60 to 124 atoms): 89 to 388 s each on 16 vCPUs (Intel Xeon).", "r²SCAN+rVV10 single point of a slab in our DFT code, 5 runs (60 to 124 atoms): 102 to 531 s each on 16 vCPUs (Intel Xeon)."]}